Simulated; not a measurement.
{"material": "P2₁/m HfSe₃(001) on Fm-3m CsH(100)", "family": "junctions of semiconductors and insulators", "design": {"substrate": "CsH", "film": "HfSe3", "fit": 1}, "method": "One abrupt interface between two stoichiometric slabs in vacuum, at 0 K, with the film strained to the substrate. Indices are on the axes of each space group's standard setting. Each crystal was relaxed beforehand in r²SCAN+rVV10 in VASP. The learned potential PET-MAD ranked its faces and endings, and with D3 chose the arrangement, and but for magnetic metals and some other magnets set the film's thinning and inner displacements and each slab's far face, which DFT holds as they are. r²SCAN+rVV10 in our DFT code (PAW, 480 eV, dipole correction) relaxed up to 6 Å on each side of the interface, and the same atoms of each slab alone, for up to three pairs of endings. The values are those of the pair with the highest work of separation less the cost of its two cuts, which is the potential's less what the bare slabs gain in DFT. Band edges are those of the unstrained bulk crystals in HSE06, plus any spin–orbit shift from r²SCAN in VASP, lined up by the atoms' potentials in each slab's middle, and followed to the interface along any field there.", "check_against_measurements": {"summary": "The valence offsets were compared with published measurements on 103 pairs, whatever face was measured, and the conduction offsets on 40, many of them derived from measured gaps. They were 0.91 and 0.93 eV off (root mean square). Half of the valence offsets were within 0.38 eV, but 19 missed by over 1 eV, and the worst by 3.9 eV. Sorted afterwards, those with a face that is said to be made neutral by a partly filled plane, or with a warning of a field, did no better than predicting no change, and those with a gap of over 6 eV were about 1.2 eV off. The work and the dipole are unchecked. About a fifth of the library was added after this comparison: most of its magnets, ordered alloys and semimetals, every crystal of over 24 atoms, and those with Pr, Nd or a noble gas.", "properties": {"valence offset": {"bar": "missed, with a mean error in a change of 0.92 eV, against a bar of 0.35 and 1.76 for predicting no change", "least_change_taken_as_resolved": "0.95 eV"}, "conduction offset": {"bar": "missed, with a mean error in a change of 0.70 eV, against a bar of 0.35 and 1.42 for predicting no change", "least_change_taken_as_resolved": "0.95 eV"}}}, "known_limit": "Our DFT code often warns that a k-mesh, which is shifted off Γ, lacks the crystal's symmetry. For 107 bulk crystals with that warning, the HSE06 gaps were within 0.1 eV of VASP's. Its effect on the slabs is untested.", "warnings": ["Nothing tests how far the two crystals would react in time, or whether this interface could be grown. Other faces, endings or oxygen contents can give very different values."], "caution": "Some of these results are doubtful; see the notes after them.", "substrate": {"formula": "CsH", "space_group": "Fm-3m", "lattice_lengths_A": [6.315, 6.315, 6.315], "face": "(100)", "cells_in_the_ending": 1, "outer_planes_before_relaxing": "CsH, CsH at 3.2 Å", "on_the_relaxed_bare_face": "each element's outermost atom lies at a depth of 0.0 Å for Cs and 0.1 Å for H", "hse06_gap_eV": 3.22, "r2scan_rvv10_gap_without_spin_orbit_coupling_eV": 2.56, "spin_orbit_coupling_included": true, "bare_ionisation_energy_eV": 3.6, "bare_electron_affinity_eV": 0.38}, "film": {"formula": "HfSe3", "space_group": "P2_1/m", "lattice_lengths_A": [5.377, 3.723, 9.495], "face": "(001)", "cells_in_the_ending": 1, "outer_planes_before_relaxing": "Se₂, Hf at 1.6 Å, Se at 2.6 Å", "on_the_relaxed_bare_face": "each element's outermost atom lies at a depth of 0.0 Å for Se and 1.6 Å for Hf", "note": "The lattice lengths are the unstrained crystal's, and the bare levels the strained film's.", "hse06_gap_eV": 0.83, "r2scan_rvv10_gap_without_spin_orbit_coupling_eV": 0.45, "spin_orbit_coupling_included": true, "bare_ionisation_energy_eV": 5.62, "bare_electron_affinity_eV": 4.79}, "fit": "6 cells of HfSe₃(001) on 6 of CsH(100), with [1-20] along [011], in 119.6 Å² and 216 atoms; the film is strained by +2.6% and −2.9% in the plane and +0.7% along its normal", "values": {"valence_offset_eV": -0.08, "conduction_offset_eV": -2.47, "work_of_separation_J_per_m2": 0.32, "shortest_distance_across_A": 3.56, "interface_dipole_eV": 1.94, "alignment": "between types I and II, as the two valence edges are nearly level"}, "standard_errors": {}, "definitions": {"valence_offset_eV": "The film's valence edge less the substrate's.", "conduction_offset_eV": "The film's conduction edge less the substrate's.", "work_of_separation_J_per_m2": "The energy to part the interface into two relaxed slabs, with the film still strained.", "shortest_distance_across_A": "The shortest distance between an atom of the substrate and one of the film.", "interface_dipole_eV": "How far joining raises the film's levels against the substrate's, from where a common vacuum level puts them."}, "search": ["the learned potential PET-MAD, with D3's dispersion, relaxed 32 placings, and has a work of separation of 0.44 J/m² for this one", "CsH ends, before relaxing and in one cell of its face, in CsH, CsH at 3.2 Å", "HfSe₃ ends, before relaxing and in one cell of its face, in Se₂, Hf at 1.6 Å, Se at 2.6 Å"], "other_endings": [], "bonding": "shortest distance across 3.56 Å (Se–Cs, the film's atom first); contacts within 1.17 times their covalent radii and 0.7 Å of both atoms' shortest: Se–Cs 14.2 per nm² at 3.56–4.26 Å", "structure": {"cell_A": [[8.93, 0.0, 0.0], [0.0, 13.395, 0.0], [0.0, 0.0, 60.48]], "symbols": "Cs H Cs H Cs H Cs H Cs H Cs H Cs H Cs H Cs H Cs H Cs H Cs H Cs H Cs H Cs H Cs H Cs H Cs H Cs H Cs H Cs H Cs H Cs H Cs H Cs H Cs H Cs H Cs H Cs H Cs H Cs H Cs H Cs H Cs H Cs H Cs H Se Se Hf Se Se Hf Se Se Se Se Hf Se Se Hf Se Se Se Se Hf Se Se Hf Se Se Se Se Hf Se Se Hf Se Se Se Se Hf Se Se Hf Se Se Se Se Hf Se Se Hf Se Se Se Se Hf Se Se Hf Se Se Se Se Hf Se Se Hf Se Se Se Se Hf Se Se Hf Se Se Se Se Hf Se Se Hf Se Se Se Se Hf Se Se Hf Se Se Se Se Hf Se Se Hf Se Se Se Se Hf Se Se Hf Se Se Se Se Hf Se Se Hf Se Se Se Se Hf Se Se Hf Se Se Se Se Hf Se Se Hf Se Se Se Se Hf Se Se Hf Se Se Se Se Hf Se Se Hf Se Se", "substrate_atoms": 72, "positions_from_the_learned_potential_A": [[2.23, 2.23, 7.9], [8.93, 4.46, 7.97], [0.01, 0.01, 11.05], [2.22, 2.23, 11.04], [2.23, 2.23, 14.22], [0.0, 0.0, 14.22], [0.0, 0.0, 17.38], [2.23, 2.23, 17.38], [2.24, 2.23, 20.66], [8.93, 0.03, 20.45], [0.21, 0.13, 24.21], [2.41, 2.3, 23.57], [2.23, 6.7, 7.9], [8.93, 8.92, 7.97], [0.01, 4.47, 11.05], [2.22, 6.7, 11.04], [2.23, 6.7, 14.22], [-0.0, 4.47, 14.22], [-0.0, 4.47, 17.38], [2.23, 6.7, 17.38], [2.19, 6.76, 20.63], [8.9, 4.47, 20.45], [0.07, 4.5, 23.97], [2.17, 6.76, 23.52], [2.23, 11.16, 7.9], [8.93, 13.39, 7.97], [0.01, 8.94, 11.05], [2.22, 11.16, 11.04], [2.23, 11.16, 14.22], [-0.0, 8.93, 14.22], [-0.0, 8.93, 17.38], [2.23, 11.16, 17.38], [2.22, 11.18, 20.76], [8.9, 8.97, 20.4], [8.7, 8.95, 24.21], [2.21, 11.2, 23.72], [6.7, 2.23, 7.9], [4.46, 4.46, 7.97], [4.48, 0.01, 11.05], [6.69, 2.23, 11.04], [6.7, 2.23, 14.22], [4.47, -0.0, 14.22], [4.47, -0.0, 17.38], [6.7, 2.23, 17.38], [6.68, 2.23, 20.67], [4.44, 0.01, 20.38], [4.64, 0.06, 24.31], [6.83, 2.26, 23.59], [6.7, 6.7, 7.9], [4.46, 8.92, 7.97], [4.48, 4.47, 11.05], [6.69, 6.7, 11.04], [6.7, 6.7, 14.22], [4.47, 4.47, 14.22], [4.47, 4.47, 17.38], [6.7, 6.7, 17.38], [6.7, 6.76, 20.63], [4.44, 4.51, 20.46], [4.54, 4.57, 23.89], [6.67, 6.77, 23.52], [6.7, 11.16, 7.9], [4.46, 13.39, 7.97], [4.48, 8.94, 11.05], [6.69, 11.16, 11.04], [6.7, 11.16, 14.22], [4.47, 8.93, 14.22], [4.47, 8.93, 17.38], [6.7, 11.16, 17.38], [6.68, 11.2, 20.73], [4.44, 8.95, 20.43], [4.28, 8.95, 24.17], [6.71, 11.24, 23.66], [8.93, 0.71, 52.58], [7.38, 3.29, 52.58], [8.15, 5.35, 50.97], [0.71, 3.12, 49.97], [6.66, 4.23, 48.99], [8.15, 2.0, 48.01], [8.92, 4.03, 46.38], [1.44, 2.19, 46.38], [6.62, 4.13, 43.1], [8.07, 2.29, 43.1], [8.84, 4.32, 41.48], [1.39, 2.09, 40.49], [7.35, 3.21, 39.51], [8.83, 0.98, 38.53], [0.67, 3.01, 36.9], [8.07, 5.63, 36.9], [7.3, 3.11, 33.62], [8.76, 1.27, 33.62], [0.59, 3.3, 32.0], [8.04, 5.54, 31.01], [8.02, 2.18, 30.04], [6.57, 4.45, 29.02], [1.34, 2.14, 27.45], [8.8, 4.42, 27.53], [8.93, 7.41, 52.58], [7.38, 9.99, 52.58], [8.15, 12.05, 50.97], [0.71, 9.81, 49.97], [6.66, 10.93, 48.99], [8.15, 8.7, 48.01], [8.92, 10.73, 46.38], [1.44, 8.89, 46.38], [6.62, 10.83, 43.1], [8.07, 8.99, 43.1], [8.84, 11.02, 41.48], [1.39, 8.79, 40.49], [7.35, 9.91, 39.51], [8.83, 7.67, 38.53], [0.67, 9.71, 36.9], [8.07, 12.33, 36.9], [7.3, 9.81, 33.62], [8.76, 7.97, 33.62], [0.59, 9.99, 32.0], [8.03, 12.22, 30.97], [8.04, 8.88, 30.04], [6.51, 11.08, 29.01], [1.39, 8.78, 27.48], [8.67, 11.32, 27.34], [2.97, 2.94, 52.58], [1.42, 5.53, 52.58], [2.2, 7.58, 50.97], [3.69, 5.35, 49.97], [0.71, 6.46, 48.99], [2.2, 4.23, 48.01], [2.96, 6.27, 46.38], [4.42, 4.42, 46.38], [0.67, 6.36, 43.1], [2.12, 4.52, 43.1], [2.88, 6.55, 41.48], [4.37, 4.32, 40.49], [1.39, 5.44, 39.51], [2.88, 3.21, 38.53], [3.65, 5.24, 36.9], [2.12, 7.87, 36.9], [1.35, 5.34, 33.62], [2.8, 3.5, 33.62], [3.56, 5.53, 32.0], [2.08, 7.76, 30.97], [2.08, 4.42, 30.04], [0.56, 6.63, 29.01], [4.32, 4.32, 27.53], [2.71, 6.84, 27.29], [2.97, 9.64, 52.58], [1.42, 12.22, 52.58], [2.2, 0.88, 50.97], [3.69, 12.05, 49.97], [0.71, 13.16, 48.99], [2.2, 10.93, 48.01], [2.96, 12.96, 46.38], [4.42, 11.12, 46.38], [0.67, 13.06, 43.1], [2.12, 11.22, 43.1], [2.88, 13.25, 41.48], [4.37, 11.02, 40.49], [1.39, 12.14, 39.51], [2.88, 9.91, 38.53], [3.65, 11.94, 36.9], [2.12, 1.17, 36.9], [1.35, 12.04, 33.62], [2.8, 10.2, 33.62], [3.56, 12.23, 32.0], [2.07, 1.07, 31.01], [2.07, 11.11, 30.04], [0.61, 13.38, 29.02], [4.31, 11.06, 27.45], [2.81, 13.37, 27.47], [5.95, 5.17, 52.58], [4.4, 7.76, 52.58], [5.17, 9.81, 50.97], [6.66, 7.58, 49.97], [3.69, 8.7, 48.99], [5.17, 6.46, 48.01], [5.94, 8.5, 46.38], [7.39, 6.66, 46.38], [3.64, 8.6, 43.1], [5.1, 6.76, 43.1], [5.86, 8.78, 41.48], [7.35, 6.55, 40.49], [4.37, 7.67, 39.51], [5.86, 5.44, 38.53], [6.62, 7.48, 36.9], [5.1, 10.1, 36.9], [4.33, 7.57, 33.62], [5.78, 5.73, 33.62], [6.54, 7.76, 32.0], [5.05, 9.99, 31.01], [5.05, 6.64, 30.04], [3.61, 8.89, 29.01], [7.3, 6.61, 27.42], [5.84, 8.87, 27.48], [5.95, 11.87, 52.58], [4.4, 1.06, 52.58], [5.17, 3.12, 50.97], [6.66, 0.88, 49.97], [3.69, 2.0, 48.99], [5.17, 13.16, 48.01], [5.94, 1.8, 46.38], [7.39, 13.35, 46.38], [3.64, 1.9, 43.1], [5.1, 0.06, 43.1], [5.86, 2.09, 41.48], [7.35, 13.25, 40.49], [4.37, 0.98, 39.51], [5.86, 12.14, 38.53], [6.62, 0.78, 36.9], [5.1, 3.4, 36.9], [4.33, 0.88, 33.62], [5.78, 12.43, 33.62], [6.54, 1.06, 32.0], [5.06, 3.29, 30.98], [5.06, 13.35, 30.03], [3.54, 2.15, 29.01], [7.3, 13.23, 27.46], [5.69, 2.43, 27.29]], "relaxed_positions_A": [[2.23, 2.23, 7.9], [8.93, 4.46, 7.97], [0.01, 0.01, 11.05], [2.22, 2.23, 11.04], [2.23, 2.23, 14.22], [0.0, 0.0, 14.22], [0.0, 0.0, 17.38], [2.23, 2.23, 17.38], [2.24, 2.23, 20.56], [8.94, 0.02, 20.54], [0.19, 0.08, 24.11], [2.37, 2.28, 23.52], [2.23, 6.7, 7.9], [8.93, 8.92, 7.97], [0.01, 4.47, 11.05], [2.22, 6.7, 11.04], [2.23, 6.7, 14.22], [0.0, 4.47, 14.22], [0.0, 4.47, 17.38], [2.23, 6.7, 17.38], [2.21, 6.74, 20.54], [8.93, 4.48, 20.52], [0.05, 4.5, 23.83], [2.16, 6.74, 23.51], [2.23, 11.16, 7.9], [8.93, 13.39, 7.97], [0.01, 8.94, 11.05], [2.22, 11.16, 11.04], [2.23, 11.16, 14.22], [0.0, 8.93, 14.22], [0.0, 8.93, 17.38], [2.23, 11.16, 17.38], [2.23, 11.18, 20.64], [8.91, 8.96, 20.54], [8.71, 8.94, 24.09], [2.21, 11.19, 23.63], [6.7, 2.23, 7.9], [4.46, 4.46, 7.97], [4.48, 0.01, 11.05], [6.69, 2.23, 11.04], [6.7, 2.23, 14.22], [4.47, 0.0, 14.22], [4.47, 0.0, 17.38], [6.7, 2.23, 17.38], [6.69, 2.22, 20.57], [4.47, 0.01, 20.53], [4.64, 0.05, 24.19], [6.8, 2.27, 23.54], [6.7, 6.7, 7.9], [4.46, 8.92, 7.97], [4.48, 4.47, 11.05], [6.69, 6.7, 11.04], [6.7, 6.7, 14.22], [4.47, 4.47, 14.22], [4.47, 4.47, 17.38], [6.7, 6.7, 17.38], [6.69, 6.74, 20.54], [4.46, 4.49, 20.52], [4.53, 4.52, 23.8], [6.63, 6.74, 23.49], [6.7, 11.16, 7.9], [4.46, 13.39, 7.97], [4.48, 8.94, 11.05], [6.69, 11.16, 11.04], [6.7, 11.16, 14.22], [4.47, 8.93, 14.22], [4.47, 8.93, 17.38], [6.7, 11.16, 17.38], [6.69, 11.19, 20.63], [4.45, 8.95, 20.54], [4.28, 8.94, 24.05], [6.69, 11.21, 23.62], [8.93, 0.71, 52.45], [7.37, 3.29, 52.46], [8.15, 5.35, 50.84], [0.71, 3.11, 49.85], [6.66, 4.23, 48.87], [8.15, 2.0, 47.88], [8.92, 4.03, 46.26], [1.44, 2.19, 46.26], [6.62, 4.13, 42.97], [8.07, 2.29, 42.98], [8.83, 4.32, 41.35], [1.39, 2.09, 40.37], [7.34, 3.21, 39.38], [8.83, 0.98, 38.4], [0.67, 3.01, 36.78], [8.07, 5.63, 36.78], [7.3, 3.11, 33.49], [8.75, 1.27, 33.5], [0.59, 3.3, 31.87], [8.03, 5.53, 30.89], [8.02, 2.17, 29.91], [6.55, 4.43, 28.91], [1.34, 2.11, 27.31], [8.78, 4.44, 27.39], [8.93, 7.41, 52.45], [7.37, 9.99, 52.46], [8.15, 12.04, 50.84], [0.71, 9.81, 49.85], [6.66, 10.93, 48.87], [8.15, 8.7, 47.88], [8.92, 10.73, 46.26], [1.44, 8.89, 46.26], [6.62, 10.83, 42.97], [8.07, 8.99, 42.98], [8.83, 11.02, 41.35], [1.39, 8.78, 40.37], [7.34, 9.9, 39.38], [8.83, 7.67, 38.4], [0.67, 9.71, 36.78], [8.07, 12.33, 36.78], [7.3, 9.8, 33.49], [8.75, 7.96, 33.5], [0.59, 9.99, 31.87], [8.02, 12.23, 30.87], [8.04, 8.88, 29.91], [6.52, 11.09, 28.9], [1.39, 8.77, 27.33], [8.71, 11.27, 27.27], [2.97, 2.94, 52.45], [1.42, 5.52, 52.46], [2.19, 7.58, 50.84], [3.68, 5.35, 49.85], [0.71, 6.46, 48.87], [2.2, 4.23, 47.88], [2.96, 6.26, 46.26], [4.41, 4.42, 46.26], [0.67, 6.36, 42.97], [2.12, 4.52, 42.98], [2.88, 6.55, 41.35], [4.37, 4.32, 40.37], [1.39, 5.44, 39.38], [2.88, 3.21, 38.4], [3.64, 5.24, 36.78], [2.12, 7.86, 36.78], [1.35, 5.34, 33.49], [2.8, 3.5, 33.5], [3.56, 5.53, 31.87], [2.08, 7.76, 30.87], [2.08, 4.42, 29.92], [0.58, 6.63, 28.9], [4.33, 4.3, 27.38], [2.76, 6.8, 27.25], [2.97, 9.64, 52.45], [1.42, 12.22, 52.46], [2.19, 0.88, 50.84], [3.68, 12.04, 49.85], [0.71, 13.16, 48.87], [2.2, 10.93, 47.88], [2.96, 12.96, 46.26], [4.41, 11.12, 46.26], [0.67, 13.06, 42.97], [2.12, 11.22, 42.98], [2.88, 13.25, 41.35], [4.37, 11.02, 40.37], [1.39, 12.14, 39.38], [2.88, 9.91, 38.4], [3.64, 11.94, 36.78], [2.12, 1.17, 36.78], [1.35, 12.04, 33.49], [2.8, 10.2, 33.5], [3.56, 12.23, 31.87], [2.07, 1.06, 30.88], [2.07, 11.1, 29.91], [0.59, 13.36, 28.9], [4.32, 11.03, 27.31], [2.8, 13.38, 27.34], [5.95, 5.17, 52.45], [4.4, 7.76, 52.46], [5.17, 9.81, 50.84], [6.66, 7.58, 49.85], [3.68, 8.69, 48.87], [5.17, 6.46, 47.88], [5.94, 8.5, 46.26], [7.39, 6.65, 46.26], [3.64, 8.59, 42.97], [5.1, 6.75, 42.98], [5.86, 8.78, 41.35], [7.34, 6.55, 40.37], [4.37, 7.67, 39.38], [5.85, 5.44, 38.4], [6.62, 7.47, 36.78], [5.09, 10.1, 36.78], [4.32, 7.57, 33.49], [5.78, 5.73, 33.5], [6.54, 7.76, 31.87], [5.05, 9.99, 30.88], [5.05, 6.64, 29.91], [3.59, 8.88, 28.9], [7.31, 6.57, 27.29], [5.82, 8.92, 27.35], [5.95, 11.87, 52.45], [4.4, 1.06, 52.46], [5.17, 3.11, 50.84], [6.66, 0.88, 49.85], [3.68, 2.0, 48.87], [5.17, 13.16, 47.88], [5.94, 1.8, 46.26], [7.39, 13.35, 46.26], [3.64, 1.9, 42.97], [5.1, 0.06, 42.98], [5.86, 2.08, 41.35], [7.34, 13.25, 40.37], [4.37, 0.97, 39.38], [5.85, 12.14, 38.4], [6.62, 0.78, 36.78], [5.09, 3.4, 36.78], [4.32, 0.87, 33.49], [5.78, 12.43, 33.5], [6.54, 1.06, 31.87], [5.05, 3.29, 30.87], [5.06, 13.34, 29.91], [3.54, 2.16, 28.9], [7.3, 13.22, 27.32], [5.72, 2.35, 27.26]], "largest_force_eV_per_A": 0.066}, "notes_on_the_results": {"warnings": ["The slab of CsH carries a field, by which its levels are put 0.15 eV higher at the interface than in its middle. The values are less sure for that.", "The joined cell has next to no gap in r²SCAN, so the offsets depend on how the states there are filled."]}, "run_times": ["structure search with the learned potential PET-MAD and D3 (216 atoms): 244 s on 16 vCPUs (AMD EPYC).", "r²SCAN+rVV10 potentials and edges of a bulk crystal in our DFT code, 2 runs (2 to 8 atoms): 3 to 6 s each on 16 vCPUs (AMD EPYC).", "HSE06 band edges of a bulk crystal in our DFT code, 2 runs (2 to 8 atoms): 4 to 15 s each on 16 vCPUs (AMD EPYC).", "r²SCAN+rVV10 relaxation of a slab in our DFT code (216 atoms): 1,948 s on 60 vCPUs (Intel Xeon).", "r²SCAN+rVV10 single point of a slab in our DFT code, 3 runs (72 to 216 atoms): 43 to 1,016 s each on 16 vCPUs (Intel Xeon).", "r²SCAN+rVV10 relaxation of a slab in our DFT code, 2 runs (72 to 144 atoms): 57 to 379 s each on 16 vCPUs (Intel Xeon).", "r²SCAN+rVV10 relaxation of a slab in our DFT code, with no result as it stopped with an error, 2 runs: 998 to 1,446 s each on 16 vCPUs (Intel Xeon)."]}